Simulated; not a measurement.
{"formula": "ZnB9N", "space_group": "R-3m", "property": "effective masses", "method": {"name": "r²SCAN without spin–orbit coupling or phonons, as the bare bands' conductivity masses, averaged over each edge's carriers at 300 K", "program": "The DFT code and BoltzTraP2 26.3.1"}, "notes": ["A carrier's mass is the harmonic mean over directions.", "The distance to the next band is the least at one k-point, among the states within 0.1 eV of the edge.", "Coordinates of k are in the reciprocal axes of the conventional cell."], "caution": "Some of these results are doubtful; see the notes after them.", "structure": {"cell": {"a": 5.459, "c": 19.951}, "sites": [["Zn", "6c", 0, 0, 0.1938], ["B", "18h", 0.1077, 0.8923, 0.536], ["B", "18h", 0.1085, 0.8915, 0.067], ["B", "18h", 0.1564, 0.8436, 0.6834], ["N", "6c", 0, 0, 0.2972]], "relaxed_in": "r²SCAN", "starting_structure": "a guess, made by putting other elements into another crystal's structure, and relaxing or resizing it with learned potentials"}, "values": {"electron_mass_mₑ": 0.29, "electron_masses_by_direction_mₑ": {"in the ab plane": 0.31, "along c": 0.26}, "electron_density_of_states_mass_mₑ": 0.62, "effective_density_of_conduction_states_at_300_K_per_cm3": 1.2e+19, "conduction_bottom_at": "zone-boundary point k = (0.5, 0, 0.5)", "distance_to_the_next_conduction_band_eV": 0.97, "hole_mass_mₑ": 0.52, "hole_masses_by_direction_mₑ": {"in the ab plane": 0.91, "along c": 0.29}, "hole_density_of_states_mass_mₑ": 0.62, "effective_density_of_valence_states_at_300_K_per_cm3": 1.2e+19, "valence_top_at": "zone-boundary point k = (0, 0, 1.5)", "distance_to_the_next_valence_band_eV": 1.02}, "ground_state": {"method": "r²SCAN", "program": "dft", "energy_above_hull_meV_per_atom": 1, "magnetic_order": "none"}, "notes_on_the_results": {"notes": ["The gap of these bands, 0.76 eV, is well under HSE06's with spin–orbit coupling, 1.28, so a light band's mass is probably too light.", "The remaining notes are on the crystal's structure and ground state.", "At its size, the gap in r²SCAN is typically 20 to 40% too narrow, by our tests, and can be under half the real one."], "on_the_method": {"known_error": "These bands' gap is far from HSE06's, which our tests don't cover, and a light band's mass can then be off by a factor of two or more."}}, "run_times": {"this_property": ["r²SCAN single point with band energies (22 atoms, 108 k-points, bands at 40 k-points): 11 s on 4 vCPUs (AMD EPYC).", "r²SCAN single point with band energies, 5 runs (22 atoms, 108 k-points): from 8 s to 14 s (both of those: bands at 320 k-points) on 16 vCPUs (AMD EPYC), summing to 54 s.", "BoltzTraP2, band interpolation and Boltzmann transport (22 atoms, 2 bands, 654 irreducible k-points): 23 s on 4 vCPUs (AMD EPYC).", "Together these used 17 vCPU-minutes."]}}